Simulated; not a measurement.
{"property": "segregation of a dopant, solute or vacancy to a planar fault", "host": "TiN", "host_structure": "rock-salt", "fault": "coherent twin boundary through the cations on (1 1 1)", "guest": "Mo on a site of Ti", "series": ["Guests on sites of Ti at the coherent twin boundary through the cations on (1 1 1) in rock-salt TiN"], "definition": "A segregation energy is that of the cell with the guest at a site, less that with it at the reference, 7.4 Å from the fault's middle. A negative one means that the fault binds the guest. The crystal is mirrored across the boundary.", "method": "r²SCAN, with plane waves and PAW, in a fixed periodic cell of 252 sites, in which the faults lie 17 Å apart and the guest 9.0 Å from its images. The learned potential PET-MAD, which knows no charge, relaxed 12 starts, with the guest or its neighbours pushed off each site. r²SCAN relaxed every atom, from each ideal site, keeping each start's symmetry. The plane waves faded out smoothly about a cutoff of 510 eV, with Gaussian smearing of 0.2 eV, and energies are taken to zero width. It was relaxed on 3×3×1 k-points, and its energy is on 8×8×2. The DFT code's search for lower electronic states ran on each final structure, on the coarser mesh, and included magnetic ones. PBEsol and RPBE repeated the main sites as single points on r²SCAN's structures, at 480 and 480 eV. The structures were scaled by 0.993 for PBEsol and 1.010 for RPBE, which brings the pure host to that functional's own volume. There is no spin–orbit coupling, and no vibration or temperature. Neighbours are listed out to 2.58 Å, or to 1.22 times the nearest one's distance if that is more. The guest was also pushed 0.3 Å and relaxed again, at the twin's own site along the normal and both ways in the plane, and at the farthest site along the normal.", "known_errors": "These segregation energies haven't been checked against measurements. Wider or longer cells, or denser k-meshes, moved the energies of ten substitutional solutes in nonmagnetic elemental metals by 0.005 eV (5%) on average, and at most by 0.02. Larger cells weren't tried in compounds. A search with three times the starts and no symmetry changed one of 13 cases drawn at random, none of them an interstitial, by over 0.01 eV. That was Ni in TiN, by 0.06, which can leave its site in several directions. A metal's expansion is an estimate, corrected by the finer mesh's stress and a guessed stiffness, and can differ by 0.05 Å from its relaxed structure's.", "doubts": ["Some of these results are doubtful; see the notes after them."], "segregation_energy_on_the_site_nearest_the_fault's_middle_eV": {"r2SCAN": -0.491, "PBEsol": -0.481, "RPBE": -0.433}, "agreement": "The methods agree on the sign. They span 0.058, or 12% of their mean size.", "sites": [{"height_ang": 0.0, "segregation_energy_eV": {"r2SCAN": -0.491, "PBEsol": -0.481, "RPBE": -0.433}, "r2SCAN": {"without_the_guest": {"neighbours_ang": "6 N at 2.159", "bader_charge_e": 1.68}, "neighbours_ang": "6 N at 2.162", "move_off_the_site_ang": 0.0, "bader_charge_e": 1.35, "segregation_on_the_coarser_mesh_eV": -0.459}}, {"height_ang": -2.48, "segregation_energy_eV": {"r2SCAN": 0.023, "PBEsol": 0.042, "RPBE": 0.024}, "r2SCAN": {"without_the_guest": {"neighbours_ang": "3 N at 2.096, 3 N at 2.116", "bader_charge_e": 1.88}, "neighbours_ang": "3 N at 2.127, 3 N at 2.199", "move_off_the_site_ang": 0.16, "bader_charge_e": 1.45, "segregation_on_the_coarser_mesh_eV": -0.016}}, {"height_ang": -4.94, "segregation_energy_eV": {"r2SCAN": -0.059}, "r2SCAN": {"without_the_guest": {"neighbours_ang": "3 N at 2.113, 3 N at 2.126", "bader_charge_e": 1.82}, "neighbours_ang": "3 N at 2.162, 3 N at 2.185", "move_off_the_site_ang": 0.06, "bader_charge_e": 1.42, "segregation_on_the_coarser_mesh_eV": -0.073}}, {"height_ang": -7.37, "role": "the reference", "stands_at_eV": 0.0, "r2SCAN": {"without_the_guest": {"neighbours_ang": "3 N at 2.111, 3 N at 2.120", "bader_charge_e": 1.83}, "neighbours_ang": "3 N at 2.167, 3 N at 2.173", "move_off_the_site_ang": 0.02, "bader_charge_e": 1.45}}], "change_in_the_fault's_energy_for_each_percent_of_those_sites_mJ_per_m2": {"about": "It's an estimate for dilute guests spread at random, with no segregation. One part sums the energies on the 3 atomic planes of Ti nearest the fault, and is uncertain by about 3.7, from the reference alone. The other is from the fault's own stress, as each per cent changes the lattice by +0.018%, taken as alike along all axes.", "r2SCAN": -8.0, "its_parts": {"from_the_sites": -9.2, "from_the_lattice": 1.2}}, "relaxation_volume_at_the_reference_from_the_cell's_pressure_r2SCAN_ang3": 1.0, "clean_fault_r2SCAN": {"energy_mJ_per_m2": 437, "expansion_along_the_normal_ang": 0.09, "volume_for_each_site_ang3": 9.53}, "perfect_crystal_r2SCAN": {"space_group": "Fm-3m (225)", "unstrained_cell_to_which_the_indices_refer": {"a_ang": 4.232, "b_ang": 4.232, "c_ang": 4.232, "alpha": 90.0, "beta": 90.0, "gamma": 90.0}, "bulk_modulus_at_fixed_shape_and_sites_GPa": 296}, "structures_r2SCAN": {"about": "The atoms are those nearest the guest, in Å from it, with z along the fault's normal.", "cell_ang": [[8.978, 0.0, 0.0], [-4.489, 7.775, 0.0], [0.0, 0.0, 34.388]], "at_a_height_of_0.0_ang": ["Mo 0.000 0.000 0.000", "N -1.497 -0.864 -1.300", "N -1.497 -0.864 1.300", "N 0.000 1.728 -1.300", "N 0.000 1.728 1.300", "N 1.497 -0.864 -1.300", "N 1.497 -0.864 1.300", "Ti 1.492 2.578 0.000", "Ti -1.487 -2.581 0.000", "Ti 2.978 0.003 0.000", "Ti 1.487 -2.581 0.000", "Ti -2.978 0.003 0.000", "Ti -1.492 2.578 0.000", "Ti 1.507 0.870 -2.514", "Ti 1.507 0.870 2.514", "Ti 0.000 -1.739 -2.513", "Ti 0.000 -1.739 2.513", "Ti -1.506 0.870 -2.513", "Ti -1.506 0.870 2.513", "N 2.987 1.725 -1.295", "N 2.987 1.725 1.295", "N 0.000 -3.449 -1.295", "N 0.000 -3.449 1.295", "N -2.987 1.725 -1.295", "N -2.987 1.725 1.295", "N 0.000 0.000 -3.706", "N 0.000 0.000 3.706"], "at_the_reference": ["Mo 0.000 0.000 0.000", "N -1.535 -0.886 -1.246", "N 0.000 1.773 -1.246", "N 1.535 -0.886 -1.246", "N 1.531 0.884 1.264", "N 0.000 -1.768 1.264", "N -1.531 0.884 1.264", "Ti 1.486 2.576 0.015", "Ti -1.487 -2.575 0.015", "Ti 2.973 -0.001 0.015", "Ti 1.487 -2.575 0.015", "Ti -2.973 -0.001 0.015", "Ti -1.486 2.576 0.015", "Ti 1.491 0.861 -2.427", "Ti 0.000 -1.721 -2.427", "Ti -1.491 0.861 -2.427", "Ti -1.490 -0.860 2.438", "Ti 0.000 1.720 2.438", "Ti 1.490 -0.860 2.438", "N 0.000 0.000 -3.648", "N 2.989 1.726 -1.210", "N 0.000 -3.452 -1.210", "N -2.989 1.726 -1.210", "N 2.990 -1.726 1.230", "N 0.000 3.453 1.230", "N -2.990 -1.726 1.230", "N 0.000 0.000 3.681"]}, "notes_on_the_results": {"doubts": ["The two farthest sites differ by 0.059 eV, or 12% of the largest energy near the fault, so the reference is that uncertain."]}, "run_times": ["r²SCAN relaxation of the perfect crystal, in the DFT code (2 atoms): 21 s on 8 vCPUs (AMD EPYC).", "a search of a boundary's structures on the learned potential PET-MAD (28 atoms): 35 s on 16 vCPUs (Intel Xeon).", "r²SCAN relaxation of a fault, with single points of it and of the perfect crystal, in the DFT code (28 atoms): 541 s on 16 vCPUs (AMD EPYC).", "a search of a guest's sites and forms on the learned potential PET-MAD (252 atoms): 85 s on 16 vCPUs (AMD EPYC).", "r²SCAN runs of the wide cell without a guest, in the DFT code, 2 runs (252 atoms): 100 to 843 s each on 16 vCPUs (AMD EPYC, Intel Xeon).", "r²SCAN relaxation and single point of a guest at one site, in the DFT code, 8 runs (252 atoms): 1,047 to 2,636 s each on 32 vCPUs (AMD EPYC, Intel Xeon).", "PBEsol search for the perfect crystal's volume, in the DFT code (2 atoms): 8 s on 8 vCPUs (AMD EPYC).", "PBEsol single points on r²SCAN's structures, in the DFT code, 3 runs (252 atoms): 1,026 to 1,698 s each on 16 vCPUs (AMD EPYC 9755, Intel Xeon).", "RPBE search for the perfect crystal's volume, in the DFT code (2 atoms): 6 s on 8 vCPUs (AMD EPYC).", "RPBE single points on r²SCAN's structures, in the DFT code, 3 runs (252 atoms): 1,414 to 2,708 s each on 16 vCPUs (AMD EPYC, AMD EPYC 9755, Intel Xeon)."]}